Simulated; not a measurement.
{"formula": "Sr2Pt2Al", "space_group": "Fdd2", "property": "plasma frequency and Fermi velocity", "method": {"name": "r²SCAN", "program": "The DFT code and BoltzTraP2 26.3.1", "known_error": "In our tests on 28 metals, its plasma frequencies missed the measured ones by 13% in the median and were mostly too high, most of all in the magnets Fe and FeSn, at 1.7 and 2.6 times the measured."}, "notes": ["BoltzTraP2 interpolated the bands from 385 irreducible k-points. The sums over the Fermi surface are at 300 K, without spin–orbit coupling. The plasma frequency is Drude's, unscreened. All electrons are taken to have one mean free path λ, which isn't calculated. Correlations that make electrons heavier are left out."], "caution": "The crystal's structure or ground state is in some doubt; see the notes after the results.", "structure": {"cell": {"a": 10.242, "b": 15.69, "c": 5.997}, "sites": [["Sr", "16b", 0.082, 0.2006, 0], ["Pt", "16b", 0.0906, 0.1281, 0.494], ["Al", "8a", 0, 0, 0.286]], "relaxed_in": "r²SCAN", "starting_structure": "a guess, made by putting other elements into another crystal's structure, and relaxing or resizing it with learned potentials"}, "values": {"plasma_frequency_eV": 2.59, "rms_fermi_velocity_1e5_m_per_s": 3.52, "resistivity_times_mean_free_path_1e-16_ohm_m2": 29.1, "lowest_plasma_frequency_eV": 2.01, "highest_plasma_frequency_eV": 3.19, "resistivity_times_mean_free_path_along_best_axis_1e-16_ohm_m2": 20.1, "resistivity_times_mean_free_path_along_worst_axis_1e-16_ohm_m2": 42.6}, "ground_state": {"method": "r²SCAN", "program": "dft", "energy_above_hull_meV_per_atom": 15, "magnetic_order": "none"}, "notes_on_the_results": {"notes": ["The plasma frequency is 3.19 eV along b, 2.44 along a and 2.01 along c, with a root mean square of 2.59. On their own k-mesh, these sums have 0.50 states per eV and atom at the Fermi level.", "The resistivity times λ is 20.1 × 10⁻¹⁶ Ω m² along b, 33.6 along a and 42.6 along c, with a harmonic mean of 29.1.", "The remaining notes are on the crystal's structure and ground state.", "The crystal lies 15 meV per atom above another structure of this formula, one built by analogy with a form of Sr₂Pt₂In, in space group C2/c."]}, "run_times": {"this_property": ["r²SCAN single point with band energies, 5 runs (10 atoms, 192 k-points): from 13 s (bands at 66 k-points) to 39 s (bands at 320 k-points) on 16 vCPUs (AMD EPYC), summing to 2.4 min.", "BoltzTraP2, band interpolation and Boltzmann transport, 3 runs (10 atoms, 6 bands): from 4 s (66 irreducible k-points) to 5 s (180 irreducible k-points) on 4 vCPUs (AMD EPYC), summing to 13 s.", "Together these used 39 vCPU-minutes."]}}